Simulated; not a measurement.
{"formula": "GdPdH4", "space_group": "Cmcm", "property": "magnetic ground state among collinear orders", "method": {"name": "r²SCAN", "program": "dft", "known_error": "On compounds whose moments are Gd's in our tests, it told rightly whether a magnet has a net moment or is an antiferromagnet in 74 of 88, and gave a net moment to 14 of the 68 antiferromagnets. Its competing phases and elements may have used any of our builds. Put on one zero, their energies agreed within 0.13 meV per atom in nine of ten, but about one magnetic run in fifty ended in another state."}, "notes": ["The moments are spins alone, and a site's is that within a sphere whose radius is about 0.4 of its atom's shortest bond.", "r²SCAN can choose the wrong magnetic order in a metal."], "caution": "Some of these results are doubtful; see the notes after them.", "structure": {"cell": {"a": 3.786, "b": 12.1, "c": 5.011}, "sites": [["Gd", "4c", 0, 0.3607, 0.25], ["Pd", "4c", 0, 0.0956, 0.25], ["H", "4a", 0, 0, 0], ["H", "4c", 0, 0.5863, 0.25], ["H", "8f", 0, 0.1967, 0.5164]], "relaxed_in": "r²SCAN", "starting_structure": "a guess, made by putting other elements into another crystal's structure, and relaxing or resizing it with learned potentials"}, "values": {"magnetic_order": "antiferromagnetic", "kind_of_order_is_decided_in_this_method": true, "net_moment_μB_per_formula_unit": 0.0, "site_moments_μB": {"Gd": [6.9, -6.9]}, "list_of_orders": [{"order": "the ground state's order (spins opposed in none of the Gd–Gd pairs at 3.81 Å, half at 4.14 Å, half at 4.16 Å and all at 6.33 Å)", "energy_meV_per_magnetic_atom": -3.9}, {"order": "spins opposed in none of the Gd–Gd pairs at 3.81 Å, all at 4.14 Å, none at 4.16 Å and all at 6.33 Å", "energy_meV_per_magnetic_atom": -3.7}, {"order": "parallel spins", "energy_meV_per_magnetic_atom": 0}, {"order": "spins opposed in none of the Gd–Gd pairs at 3.81 Å, half at 4.14 Å, half at 4.16 Å and none at 6.33 Å", "energy_meV_per_magnetic_atom": 0.1}, {"order": "spins opposed in all of the Gd–Gd pairs at 3.81 Å, half at 4.14 Å, all at 4.16 Å and half at 6.33 Å", "energy_meV_per_magnetic_atom": 3.0}]}, "ground_state": {"method": "r²SCAN", "program": "dft", "energy_above_hull_meV_per_atom": 4}, "notes_on_the_results": {"notes": ["By their coarse meshes of k-points, the list's energies can be several meV off.", "Spins are parallel out to 3.79 Å, and opposed in half of the Gd–Gd pairs at 4.13 Å and in half at 4.20 Å.", "This is the lowest state found from nine collinear starts. The list's distances and energies, per Gd, are from rougher runs with fewer k-points, on the structure relaxed from parallel spins. With the two compared states relaxed and with the full k-points, this state lies 4.4 meV per Gd below parallel spins. The list leaves out further states, from +0.4 up."]}}